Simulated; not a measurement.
{"reaction": "PtCl2(CO)2 + SiF2 → Pt(SiClF2)Cl(CO)2", "what": "Insertion in the gas: SiF2 inserts into the Pt–Cl bond.", "about": "One reaction of two uncharged molecules in the gas. The first is a precursor for atomic layer or chemical vapour deposition, a fragment of one or the product of its earlier exchanges, and the other a co-reactant, etchant, by-product or radical that it may meet. Such reactions run where doses overlap, and are only analogues of those on a surface. The reaction was listed by rule, so the same pair may react faster in another way, and its molecules may never have been made. Each is taken as a monomer, though some, such as BH3 and many of Al's, dimerise. Formulas show which atoms are joined, and no multiple bonds.", "method": {"program": "PySCF 2.15.1, in Gaussian basis sets with density fitting. Elements beyond Kr have scalar-relativistic core potentials, and lighter ones no relativity.", "search": "The learned potential OrbMol-v2 searched each molecule's shapes, conformers and spins. It sought the path from random guesses with the bonds half made, and by drawing the free molecules together, and followed each saddle down on both sides. Isomers of one complex are taken to interconvert freely.", "structures": "The lowest few forms of each molecule and the lowest path's saddles were relaxed in ωB97X-D3(BJ), in def2-TZVP with def2-SVP on C and H. So were that path's intermediates, and the reactants' complex and the deepest one where the potential binds them by over 34 kJ/mol, in one whole spin. That functional also gave the harmonic vibrations (by finite differences), the dipoles, the Mayer bond orders and the Hirshfeld charges, whose free atoms are spherical, spin-restricted Hartree–Fock ones.", "energies": "Single points on those structures in def2-TZVPD, with no counterpoise correction. ωB97M-V is the main method, and each molecule has the spin that is lowest in it. Open shells are unrestricted, and so is a singlet saddle, pair's complex or molecule with a partly filled d shell, where ωB97X-D3(BJ) finds that lower. Those states were tested for stability only in that functional, from which the others start. The d⁰ molecules of Cr, Ru and Os were tested too, unless a doubt says otherwise, but are taken as open shells only where all four functionals prefer that by 8 kJ/mol or more, since exact exchange favours it. Other singlet molecules are restricted and untested. r²SCAN has no exact exchange, and usually puts barriers too low. Spin–orbit coupling is left out, but for the levels of free O, OH and halogen atoms, which are from separate first-order PBE0 runs in our DFT code.", "CCSD(T)": "On restricted Hartree–Fock orbitals with a frozen core, in def2-TZVPP, plus MP2's change on going to def2-QZVPP. It isn't extrapolated to a complete basis. Transition metals' outer s and p shells, and the d shells of Ga to Br and In to I, are correlated in these valence bases with no counterpoise correction, which overbinds their saddles and complexes (by up to 26 kJ/mol, or 39%, in a few tests in MP2).", "thermal_terms": "Ideal gases at 1 bar, of rigid rotors with unscaled harmonic vibrations, each in one conformer. The entropy of modes under about 100 cm⁻¹ is damped by Grimme's formula. All the methods share these terms.", "rates": "Transition-state theory from the free reactants over each saddle, with Eckart's tunnelling. That is in series with their meeting, as hard spheres 5 Å across, and with the products' parting, by detailed balance with such a meeting (or for a single product, with its falling apart at kT/h). They're forward rates, in the limit of high pressure, with any complex in a steady state. An error of 10 kJ/mol changes one eightfold at 300 °C. The shared entropies' error can be tenfold too, and isn't in the spread."}, "known_errors": ["Against measurements on small molecules, ωB97M-V missed three of our five marks. Its reaction enthalpies are off by 7 kJ/mol on average (8%) in 27 cases with no transition metal, which passed, and by 20 (24%) in 14 with one, which missed. Its 16 rates of abstraction are off threefold on average, which passed. Its 12 other rates are off twentyfold, and their changes between like cases by 106%, which missed. The worst are its only two of transition metals: Ti(NMe2)4 with NH3 is ten million times too slow, for no known reason, and Fe(CO)4 with H2, which changes spin, 20,000 times too fast. Its 20 activation energies are off by 7 kJ/mol (42%), which missed. In that order CCSD(T), which lacks that Ti case, is off by 6%, 16%, elevenfold, eightfold and 21%. Four more cases have no calculated rate. Nearly all the rates are of silanes and germanes, and none is of Mo, W, Ru, Rh or Ir, nor of an exchange between centres, a silylation, an addition to an oxo or a transfer of O.", "In 47 random cases with a rate, most of them small, a separate search from other random starts gave one over ten times higher in 1 (2%), by 300,000 times, and over ten times lower in 2.", "DFT refines only the potential's lowest saddle for a stage, unless that fails. "], "molecules": {"PtCl2(CO)2": {"spin": "singlet", "reacting_bonds": ["Pt–Cl 2.28 Å, order 0.81"], "charges_e": ["Pt +0.33"], "dipole_D": 5.68, "symmetry_number": 2}, "SiF2": {"spin": "singlet", "dipole_D": 1.09, "symmetry_number": 2}, "Pt(SiClF2)Cl(CO)2": {"spin": "singlet", "reacting_bonds": ["Pt–Si 2.31 Å, order 0.94", "Si–Cl 2.04 Å, order 1.19"], "charges_e": ["Pt +0.22", "Si +0.32"], "dipole_D": 0.99, "symmetry_number": 1}}, "the_parted_bond_in_the_product": "Pt–Cl 3.61 Å, order 0.04", "reaction_enthalpy_at_298_K_kJ_mol": {"ωB97M-V": -261.6, "PW6B95-D3(BJ)": -260.6, "PBE0-D3(BJ)": -271.9, "r²SCAN-D4": -274.4, "CCSD(T)": -265.9, "range": "13.8 kJ/mol, 5% of their mean size", "signs": "agree"}, "of_which_zero_point_kJ_mol": 7.0, "reaction_entropy_at_298_K_J_mol_K": -159.8, "ωB97M-V_reaction_free_energy_at_1_bar_kJ_mol": {"100 °C": -201.1, "200 °C": -184.0, "300 °C": -166.9, "400 °C": -149.8}, "paths": [{"whole_spin": "singlet", "tries": 192, "path": "The lowest found. A lower one may exist.", "stages": [{"saddle_between": "the reactants' complex and the product, by descents in DFT", "imaginary_mode_cm-1": "182i", "enthalpy_over_the_free_reactants_at_298_K_kJ_mol": {"ωB97M-V": -4.3, "PW6B95-D3(BJ)": -12.3, "PBE0-D3(BJ)": -21.5, "r²SCAN-D4": -27.4, "CCSD(T)": -5.0, "range": "23.1 kJ/mol, 164% of their mean size", "signs": "agree"}, "of_which_zero_point_kJ_mol": 2.3, "entropy_at_298_K_J_mol_K": -159.5, "parting": ["Pt–Cl 2.41 Å, order 0.58"], "forming": ["Pt–Si 2.66 Å, order 0.33", "Si–Cl 2.61 Å, order 0.40"], "charge_on_the_first_reactants_atoms_e": 0.11, "structure_Å": "Pt 0.00 0.00 0.00; C -0.11 -1.75 -0.78; O -0.20 -2.79 -1.20; C 1.38 0.65 -1.11; O 2.20 1.07 -1.77; Cl 0.29 1.99 1.12; Cl -1.30 -0.89 1.83; F -3.66 -0.86 -0.28; Si -2.64 0.35 -0.04; F -3.45 1.32 0.92"}], "lowest_complexes_found": [{"what": "the reactants' complex", "enthalpy_over_the_free_reactants_at_298_K_kJ_mol": {"ωB97M-V": -30.3, "PW6B95-D3(BJ)": -30.6, "PBE0-D3(BJ)": -30.4, "r²SCAN-D4": -30.0, "range": "0.6 kJ/mol, 2% of their mean size", "signs": "agree"}, "entropy_at_298_K_J_mol_K": -150.7, "parting": ["Pt–Cl 2.31 Å, order 0.66"], "forming": ["Pt–Si 3.66 Å, order 0.03", "Si–Cl 2.69 Å, order 0.32"], "charge_on_the_first_reactants_atoms_e": 0.2}]}], "rates": {"°C": [100, 200, 300, 400], "log10_rate_constant_cm3_per_molecule_and_s": {"ωB97M-V": [-14.3, -14.3, -14.3, -14.3], "PW6B95-D3(BJ)": [-13.1, -13.4, -13.6, -13.7], "PBE0-D3(BJ)": [-11.9, -12.4, -12.7, -13.0], "r²SCAN-D4": [-11.0, -11.8, -12.2, -12.5], "CCSD(T)": [-14.2, -14.2, -14.2, -14.2], "range": [3.3, 2.5, 2.1, 1.8]}, "ωB97M-V_log10_chance_per_collision": [-4.7, -4.8, -4.9, -4.9], "ωB97M-V_limited_at_300_°C_by": "a saddle", "ωB97M-V_tunnelling_factor_at_the_highest_saddle": [1.0, 1.0, 1.0, 1.0]}, "doubts": ["A single product has to lose its energy in collisions, so at a reactor's low pressure the rate can be far lower, or the product may fall apart in another way.", "Some of these results are doubtful; see the notes after them."], "notes_on_the_results": {"doubts": ["DFT didn't confirm the potential's lowest saddle for a stage of the singlet path, so the one given is from its next, which was up to 39 kJ/mol higher.", "Its highest saddle lies below the free reactants in electronic energy, where transition-state theory overstates the rate. No barrier was sought on the way into the complex before it."]}, "run_times": ["search over shapes, conformers and spins, with the learned potential OrbMol-v2, 3 runs (3 to 10 atoms): 10 to 53 s each on 4 vCPUs (AMD EPYC).", "ωB97X-D3(BJ) relaxations and vibrations, and single points in four functionals, in PySCF, 2 runs (7 to 10 atoms): 1,489 to 2,332 s each on 16 vCPUs (AMD EPYC, Intel Xeon).", "ωB97X-D3(BJ) relaxations and vibrations, and single points in four functionals, in PySCF (3 atoms): 40 s on 4 vCPUs (AMD EPYC).", "search for a reaction's path, with the learned potential OrbMol-v2, 2 runs (10 atoms): 157 to 194 s each on 16 vCPUs (AMD EPYC, Intel Xeon).", "ωB97X-D3(BJ) saddle search and vibrations, and single points in four functionals, in PySCF (10 atoms): 10,184 s on 16 vCPUs (AMD EPYC).", "ωB97X-D3(BJ) relaxation of a complex, its vibrations, and single points in four functionals, in PySCF (10 atoms): 876 s on 16 vCPUs (AMD EPYC).", "CCSD(T) in a triple-zeta basis, and MP2 in that and a quadruple-zeta one, in PySCF, 2 runs (10 atoms): 2,557 to 2,579 s each on 32 vCPUs (AMD EPYC, Intel Xeon).", "CCSD(T) in a triple-zeta basis, and MP2 in that and a quadruple-zeta one, in PySCF (7 atoms): 822 s on 16 vCPUs (AMD EPYC).", "CCSD(T) in a triple-zeta basis, and MP2 in that and a quadruple-zeta one, in PySCF (3 atoms): 43 s on 4 vCPUs (AMD EPYC)."]}